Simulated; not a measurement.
{"series": "Defects on a site of In in zinc-blende InP, at the charge -1", "what_changes": "the guest", "about": "These values are gathered from the members' own records, and the series may have further members that aren't given here. A pair of members is compared in the methods that have both. The methods disagree on it if two put it in opposite orders, each by more than any stated margin, and it's otherwise too close to tell if one is within that margin. Signs are counted likewise. A percentage is null where the mean size is within the margin. Agreement between methods doesn't show that they're right.", "quantities": [{"quantity": "the relaxation volume with the Fermi level tied to the valence band's edge, in Å³", "methods_and_checks": ["Plane-wave PAW DFT, from supercells' stresses, with each method on its own lattice. Against measurements, and as a share of their mean size, HSE06 missed the volumes of 12 dopants in Si, Ge, GaAs and diamond by 20% on average, the pressure shifts of 16 levels in Si, Ge, GaAs and InP by 19%, and the traceless dipoles of 6 defects in Si and diamond by 26%, with every clear sign right. Most of those levels' shifts are largely the band's own. No other host was checked, and so no oxide or nitride."], "members": [{"member": "Ag on a site of In", "HSE06": -4.7, "DD-r²SCAN": -5.3, "r²SCAN": -6.1}, {"member": "Au on a site of In", "HSE06": -8.1, "DD-r²SCAN": -8.3, "r²SCAN": -8.5}, {"member": "Be on a site of In", "HSE06": -25.6, "DD-r²SCAN": -24.8, "r²SCAN": -25.5}, {"member": "Cd on a site of In", "HSE06": -0.2, "DD-r²SCAN": -0.5, "r²SCAN": -0.8}, {"member": "Co on a site of In", "HSE06": -13.9, "DD-r²SCAN": -15.2, "r²SCAN": -17.9}, {"member": "Cr on a site of In", "HSE06": -7.5, "DD-r²SCAN": -8.0, "r²SCAN": -9.6}, {"member": "Cu on a site of In", "HSE06": -16.5, "DD-r²SCAN": -17.5, "r²SCAN": -18.6}, {"member": "Fe on a site of In", "HSE06": -10.4, "DD-r²SCAN": -11.6, "r²SCAN": -13.9}, {"member": "Hg on a site of In", "HSE06": -0.7, "DD-r²SCAN": -0.9, "r²SCAN": -1.1}, {"member": "Ir on a site of In", "HSE06": -15.2, "DD-r²SCAN": -15.0, "r²SCAN": -15.2}, {"member": "Li on a site of In", "HSE06": -5.2, "DD-r²SCAN": -5.9, "r²SCAN": -8.3}, {"member": "Mg on a site of In", "HSE06": -2.9, "DD-r²SCAN": -2.8, "r²SCAN": -3.2}, {"member": "Mn on a site of In", "HSE06": -5.9, "DD-r²SCAN": -6.5, "r²SCAN": -8.2}, {"member": "Na on a site of In", "HSE06": 7.9, "DD-r²SCAN": 7.4, "r²SCAN": 6.8}, {"member": "Ni on a site of In", "HSE06": -15.5, "DD-r²SCAN": -16.7, "r²SCAN": -19.5}, {"member": "Pd on a site of In", "HSE06": -12.5, "DD-r²SCAN": -12.6, "r²SCAN": -12.9}, {"member": "Pt on a site of In", "HSE06": -14.1, "DD-r²SCAN": -14.0, "r²SCAN": -14.1}, {"member": "Rh on a site of In", "HSE06": -13.9, "DD-r²SCAN": -13.9, "r²SCAN": -14.7}, {"member": "Ru on a site of In", "HSE06": -15.7, "DD-r²SCAN": -15.4, "r²SCAN": -15.7}], "agreement": {"margin": 0.7, "all methods": {"on_each_member's_sign": {"agree": 17, "disagree": 0, "too_close_to_tell": 2}, "on_each_pair's_order": {"agree": 152, "disagree": 4, "too_close_to_tell": 15}}, "DD-r²SCAN against HSE06": {"on_each_member's_sign": {"agree": 17, "disagree": 0, "too_close_to_tell": 2}, "on_each_pair's_order": {"agree": 159, "disagree": 0, "too_close_to_tell": 12}, "mean_difference": -0.363, "mean_absolute_difference_as_percent_of_the_mean_size": 5.0, "mean_absolute_difference_in_changes_between_members_as_percent_of_their_mean_size": 7.6}, "r²SCAN against HSE06": {"on_each_member's_sign": {"agree": 17, "disagree": 0, "too_close_to_tell": 2}, "on_each_pair's_order": {"agree": 152, "disagree": 4, "too_close_to_tell": 15}, "mean_difference": -1.39, "mean_absolute_difference_as_percent_of_the_mean_size": 13.5, "mean_absolute_difference_in_changes_between_members_as_percent_of_their_mean_size": 18.4}}}]}